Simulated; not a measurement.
{"material": "P4/nmm ZrS(001) on P4/nmm NdOBr(001)", "family": "metals on semiconductors and insulators", "design": {"substrate": "NdOBr", "film": "ZrS", "fit": 1}, "method": "One abrupt interface between two stoichiometric slabs in vacuum, at 0 K, with the film strained to the substrate. Indices are on the axes of each space group's standard setting. Each crystal was relaxed beforehand in r²SCAN+rVV10 in VASP. The learned potential PET-MAD ranked its faces and endings, and with D3 chose the arrangement, and but for magnetic metals and some other magnets set the film's thinning and inner displacements and each slab's far face, which DFT holds as they are. r²SCAN+rVV10 in our DFT code (PAW, 480 eV, dipole correction) relaxed up to 6 Å on each side of the interface, and the same atoms of each slab alone, for up to three pairs of endings. The values are those of the pair with the highest work of separation less the cost of its two cuts, which is the potential's less what the bare slabs gain in DFT. Band edges are those of the unstrained bulk crystals in HSE06, plus any spin–orbit shift from r²SCAN in VASP, lined up by the atoms' potentials in each slab's middle, and followed to the interface along any field there.", "check_against_measurements": {"summary": "The barriers were compared with published measurements on 249 pairs, whatever face was measured and with a pair's two barriers related by its measured gap, and were 0.45 eV off for electrons and 0.53 for holes (root mean square), with the largest misses on wide gaps. Their differences between two substrates under one metal beat predicting none, though for electrons only narrowly without the gaps of over 5 eV, but those between two metals on one substrate didn't: they were 0.44 eV off against 0.38, though 70% of those measured at 0.2 eV or more had the right sign. The works were compared with those of 62 pairs, mostly from liquid drops on ceramics or glass and then raised by 28% (the median by which the solid metals' calculated surface energies exceed their liquids' measured surface tensions), and were 0.76 J/m² too high on average, most of all on nitrides, SiC and diamond, and their differences were worse than predicting none (1.04 against 0.54 J/m²). The dipole is unchecked. Where two metals' barriers were calculated to differ by 0.65 eV or more, the measured difference was typically a third of that, so a ranking of metals is the calculation's, and may not hold in real contacts. The 25 electron barriers that were calculated at 0.6 eV or less, with 1.5 eV or more for holes, were 0.5 eV too low on average. About a fifth of the library was added after this comparison: most of its magnets, ordered alloys and semimetals, every crystal of over 24 atoms, and those with Pr, Nd or a noble gas. Eleven electron barriers with those metals, seven of them Cr's, were then 0.77 eV off, or 0.43 without Cr on BN, which was 2.2 eV too low. Three more were stopped unfinished.", "properties": {"electron barrier": {"bar": "missed, with an error in a change of substrate of 0.63 eV, against a bar of 0.40 and 1.31 for predicting no change", "least_change_taken_as_resolved": "0.65 eV"}, "hole barrier": {"bar": "missed, with an error in a change of substrate of 0.80 eV, against a bar of 0.40 and 1.71 for predicting no change", "least_change_taken_as_resolved": "0.8 eV"}}, "failed": {"a barrier's change between two metals on one substrate": "an error of 0.44 eV, against a bar of 0.40 and 0.38 for predicting no change", "work of separation": "an error in a change of 1.04 J/m², against a bar of 0.45 and 0.54 for predicting no change"}}, "known_limit": "Against measurements of liquid metals on crystals with a gap, this method's works of separation did worse than predicting no change. They are those of ideal, clean faces, and can be many times the measured ones, above all on diamond, SiC and nitrides.", "warnings": ["The 4f electrons of Nd are held in the core, as for a trivalent atom, by pslibrary's PAW files with an added f projector that was set by agreement with VASP.", "In real NdOBr, 4f levels can lie inside this gap, which may then be narrower by half an eV or more, and neither code has them.", "Nothing tests how far the two crystals would react in time, or whether this interface could be grown. Other faces, endings or oxygen contents can give very different values."], "substrate": {"formula": "NdOBr", "space_group": "P4/nmm", "lattice_lengths_A": [4.047, 4.047, 7.501], "face": "(001)", "cells_in_the_ending": 1, "outer_planes_before_relaxing": "Br, Nd at 1.5 Å, O₂ at 2.7 Å", "on_the_relaxed_bare_face": "each element's outermost atom lies at a depth of 0.0 Å for Br, 1.6 Å for Nd and 2.8 Å for O", "hse06_gap_eV": 5.5, "r2scan_rvv10_gap_without_spin_orbit_coupling_eV": 4.92, "spin_orbit_coupling_included": true, "bare_ionisation_energy_eV": 7.71, "bare_electron_affinity_eV": 2.22}, "film": {"formula": "ZrS", "space_group": "P4/nmm", "lattice_lengths_A": [3.592, 3.592, 5.526], "face": "(001)", "cells_in_the_ending": 1, "outer_planes_before_relaxing": "S, Zr at 0.6 Å, Zr at 2.7 Å", "on_the_relaxed_bare_face": "each element's outermost atom lies at a depth of 0.0 Å for S and 0.7 Å for Zr", "note": "The lattice lengths are the unstrained crystal's, and the bare levels the strained film's.", "bare_work_function_eV": 3.34}, "fit": "5 cells of ZrS(001) on 4 of NdOBr(001), with [2-10] along [100], in 65.5 Å² and 132 atoms; the film is strained by +0.8% and +0.8% in the plane and −1.0% along its normal", "values": {"electron_barrier_eV": 1.1, "hole_barrier_eV": 4.4, "work_of_separation_J_per_m2": 0.27, "shortest_distance_across_A": 3.53, "interface_dipole_eV": 0.03}, "standard_errors": {}, "definitions": {"electron_barrier_eV": "The substrate's conduction edge less the Fermi level.", "hole_barrier_eV": "The Fermi level less the substrate's valence edge.", "work_of_separation_J_per_m2": "The energy to part the interface into two relaxed slabs, with the film still strained.", "shortest_distance_across_A": "The shortest distance between an atom of the substrate and one of the film.", "interface_dipole_eV": "How far joining raises the film's levels against the substrate's, from where a common vacuum level puts them."}, "search": ["the learned potential PET-MAD, with D3's dispersion, relaxed 32 placings, and has a work of separation of 0.29 J/m² for this one", "NdOBr ends, before relaxing and in one cell of its face, in Br, Nd at 1.5 Å, O₂ at 2.7 Å", "ZrS ends, before relaxing and in one cell of its face, in S, Zr at 0.6 Å, Zr at 2.7 Å", "the potential has no spin, and was given La in place of Nd"], "other_endings": [], "bonding": "shortest distance across 3.53 Å (S–Br, the film's atom first); contacts within 1.17 times their covalent radii and 0.7 Å of both atoms' shortest: none", "structure": {"cell_A": [[8.094, 0.0, 0.0], [0.0, 8.094, 0.0], [0.0, 0.0, 51.84]], "symbols": "Br Nd O O Nd Br Br Nd O O Nd Br Br Nd O O Nd Br Br Nd O O Nd Br Br Nd O O Nd Br Br Nd O O Nd Br Br Nd O O Nd Br Br Nd O O Nd Br Br Nd O O Nd Br Br Nd O O Nd Br Br Nd O O Nd Br Br Nd O O Nd Br S Zr Zr S S Zr Zr S S Zr Zr S S Zr Zr S S Zr Zr S S Zr Zr S S Zr Zr S S Zr Zr S S Zr Zr S S Zr Zr S S Zr Zr S S Zr Zr S S Zr Zr S S Zr Zr S S Zr Zr S", "substrate_atoms": 72, "positions_from_the_learned_potential_A": [[2.02, 0.0, 6.66], [0.0, 2.02, 8.29], [0.0, 0.0, 9.53], [2.03, 2.02, 9.53], [2.02, 0.0, 10.77], [0.0, 2.02, 12.3], [2.02, 0.0, 14.42], [0.0, 2.02, 15.93], [0.0, 0.0, 17.11], [2.02, 2.02, 17.11], [2.02, 0.0, 18.29], [0.0, 2.02, 19.8], [2.02, 0.0, 21.92], [0.0, 2.02, 23.42], [8.09, 8.09, 24.69], [2.03, 2.02, 24.68], [2.02, 0.0, 25.88], [0.11, 1.95, 27.57], [2.02, 4.05, 6.66], [0.0, 6.07, 8.29], [0.0, 4.05, 9.53], [2.03, 6.07, 9.53], [2.02, 4.05, 10.77], [0.0, 6.07, 12.3], [2.02, 4.05, 14.42], [0.0, 6.07, 15.93], [0.0, 4.05, 17.11], [2.02, 6.07, 17.11], [2.02, 4.05, 18.29], [0.0, 6.07, 19.8], [2.02, 4.05, 21.92], [8.09, 6.07, 23.42], [0.0, 4.04, 24.68], [2.02, 6.07, 24.68], [2.02, 4.05, 25.89], [8.02, 5.96, 27.57], [6.07, 0.0, 6.66], [4.05, 2.02, 8.29], [4.05, 0.0, 9.53], [6.07, 2.02, 9.53], [6.07, 0.0, 10.77], [4.05, 2.02, 12.3], [6.07, 0.0, 14.42], [4.05, 2.02, 15.93], [4.05, 0.0, 17.11], [6.07, 2.02, 17.11], [6.07, 0.0, 18.29], [4.05, 2.02, 19.8], [6.07, 0.0, 21.92], [4.05, 2.03, 23.42], [4.06, 0.01, 24.69], [6.08, 2.02, 24.68], [6.07, 0.0, 25.9], [4.11, 2.14, 27.55], [6.07, 4.05, 6.66], [4.05, 6.07, 8.29], [4.05, 4.05, 9.53], [6.07, 6.07, 9.53], [6.07, 4.05, 10.77], [4.05, 6.07, 12.3], [6.07, 4.05, 14.42], [4.05, 6.07, 15.93], [4.05, 4.05, 17.11], [6.07, 6.07, 17.11], [6.07, 4.05, 18.29], [4.05, 6.07, 19.8], [6.07, 4.05, 21.92], [4.04, 6.07, 23.42], [4.05, 4.06, 24.68], [6.07, 6.07, 24.68], [6.07, 4.05, 25.89], [3.93, 6.14, 27.55], [7.64, 4.95, 45.18], [1.98, 4.15, 44.47], [7.65, 4.95, 42.52], [1.98, 4.15, 41.84], [7.65, 4.97, 39.53], [1.99, 4.16, 38.95], [7.65, 4.97, 36.86], [1.98, 4.16, 36.27], [7.66, 4.95, 33.95], [1.99, 4.14, 33.23], [7.67, 4.97, 31.3], [1.98, 4.15, 30.53], [1.17, 1.72, 45.18], [3.6, 0.91, 44.47], [1.17, 1.72, 42.52], [3.6, 0.91, 41.84], [1.18, 1.73, 39.53], [3.6, 0.92, 38.95], [1.18, 1.73, 36.86], [3.6, 0.92, 36.27], [1.18, 1.72, 33.95], [3.61, 0.9, 33.3], [1.15, 1.74, 31.3], [3.59, 0.88, 30.65], [4.41, 3.34, 45.18], [6.84, 2.53, 44.47], [4.41, 3.34, 42.52], [6.84, 2.53, 41.84], [4.41, 3.35, 39.53], [6.84, 2.54, 38.95], [4.41, 3.35, 36.86], [6.84, 2.54, 36.27], [4.41, 3.33, 33.95], [6.85, 2.53, 33.29], [4.38, 3.33, 31.31], [6.8, 2.54, 30.64], [6.02, 0.1, 45.18], [0.36, 7.39, 44.47], [6.03, 0.1, 42.52], [0.36, 7.38, 41.84], [6.03, 0.11, 39.53], [0.37, 7.4, 38.95], [6.03, 0.11, 36.86], [0.37, 7.4, 36.27], [6.04, 0.1, 33.97], [0.37, 7.38, 33.29], [6.02, 0.11, 31.35], [0.36, 7.41, 30.64], [2.79, 6.57, 45.18], [5.22, 5.77, 44.47], [2.79, 6.57, 42.52], [5.22, 5.76, 41.84], [2.79, 6.59, 39.53], [5.22, 5.78, 38.95], [2.8, 6.59, 36.86], [5.22, 5.78, 36.27], [2.79, 6.56, 33.95], [5.23, 5.76, 33.3], [2.8, 6.56, 31.31], [5.24, 5.76, 30.65]], "relaxed_positions_A": [[2.02, 0.0, 6.66], [0.0, 2.02, 8.29], [0.0, 0.0, 9.53], [2.03, 2.02, 9.53], [2.02, 0.0, 10.77], [0.0, 2.02, 12.3], [2.02, 0.0, 14.42], [0.0, 2.02, 15.93], [0.0, 0.0, 17.11], [2.02, 2.02, 17.11], [2.02, 0.0, 18.29], [0.0, 2.02, 19.8], [2.02, 0.0, 21.92], [0.0, 2.02, 23.44], [8.09, 8.09, 24.62], [2.03, 2.02, 24.61], [2.02, 0.0, 25.79], [0.09, 1.96, 27.4], [2.02, 4.05, 6.66], [0.0, 6.07, 8.29], [0.0, 4.05, 9.53], [2.03, 6.07, 9.53], [2.02, 4.05, 10.77], [0.0, 6.07, 12.3], [2.02, 4.05, 14.42], [0.0, 6.07, 15.93], [0.0, 4.05, 17.11], [2.02, 6.07, 17.11], [2.02, 4.05, 18.29], [0.0, 6.07, 19.8], [2.02, 4.05, 21.92], [8.09, 6.07, 23.44], [0.0, 4.04, 24.61], [2.01, 6.07, 24.61], [2.02, 4.05, 25.8], [8.03, 5.98, 27.4], [6.07, 0.0, 6.66], [4.05, 2.02, 8.29], [4.05, 0.0, 9.53], [6.07, 2.02, 9.53], [6.07, 0.0, 10.77], [4.05, 2.02, 12.3], [6.07, 0.0, 14.42], [4.05, 2.02, 15.93], [4.05, 0.0, 17.11], [6.07, 2.02, 17.11], [6.07, 0.0, 18.29], [4.05, 2.02, 19.8], [6.07, 0.0, 21.92], [4.05, 2.03, 23.44], [4.05, 0.01, 24.62], [6.08, 2.02, 24.62], [6.07, 0.0, 25.79], [4.11, 2.11, 27.38], [6.07, 4.05, 6.66], [4.05, 6.07, 8.29], [4.05, 4.05, 9.53], [6.07, 6.07, 9.53], [6.07, 4.05, 10.77], [4.05, 6.07, 12.3], [6.07, 4.05, 14.42], [4.05, 6.07, 15.93], [4.05, 4.05, 17.11], [6.07, 6.07, 17.11], [6.07, 4.05, 18.29], [4.05, 6.07, 19.8], [6.07, 4.05, 21.92], [4.04, 6.07, 23.44], [4.05, 4.06, 24.61], [6.06, 6.07, 24.62], [6.07, 4.05, 25.79], [3.96, 6.13, 27.39], [7.64, 4.94, 45.04], [1.98, 4.14, 44.33], [7.65, 4.94, 42.38], [1.98, 4.13, 41.7], [7.65, 4.96, 39.39], [1.98, 4.15, 38.81], [7.65, 4.96, 36.72], [1.98, 4.15, 36.13], [7.66, 4.94, 33.86], [1.99, 4.14, 33.3], [7.68, 4.96, 31.25], [1.98, 4.15, 30.53], [1.17, 1.71, 45.04], [3.6, 0.9, 44.33], [1.17, 1.7, 42.38], [3.6, 0.9, 41.7], [1.17, 1.72, 39.39], [3.6, 0.91, 38.81], [1.17, 1.72, 36.72], [3.6, 0.91, 36.13], [1.19, 1.72, 33.86], [3.62, 0.89, 33.35], [1.16, 1.76, 31.25], [3.59, 0.88, 30.65], [4.4, 3.32, 45.04], [6.83, 2.52, 44.33], [4.41, 3.32, 42.38], [6.84, 2.52, 41.7], [4.41, 3.34, 39.39], [6.84, 2.53, 38.81], [4.41, 3.34, 36.72], [6.84, 2.53, 36.13], [4.42, 3.34, 33.86], [6.84, 2.51, 33.34], [4.36, 3.34, 31.26], [6.8, 2.54, 30.64], [6.02, 0.09, 45.04], [0.36, 7.37, 44.33], [6.03, 0.09, 42.38], [0.36, 7.37, 41.7], [6.03, 0.1, 39.39], [0.36, 7.39, 38.81], [6.03, 0.1, 36.72], [0.36, 7.38, 36.13], [6.04, 0.09, 33.88], [0.36, 7.38, 33.34], [6.02, 0.11, 31.3], [0.36, 7.42, 30.64], [2.78, 6.56, 45.04], [5.21, 5.76, 44.33], [2.79, 6.56, 42.38], [5.22, 5.75, 41.7], [2.79, 6.58, 39.39], [5.22, 5.77, 38.81], [2.79, 6.57, 36.72], [5.22, 5.77, 36.13], [2.8, 6.56, 33.86], [5.24, 5.77, 33.35], [2.78, 6.54, 31.26], [5.24, 5.77, 30.65]], "largest_force_eV_per_A": 0.054}, "run_times": ["structure search with the learned potential PET-MAD and D3 (132 atoms): 192 s on 16 vCPUs (AMD EPYC).", "r²SCAN+rVV10 potentials and edges of a bulk crystal in our DFT code (6 atoms): 9 s on 16 vCPUs (AMD EPYC).", "HSE06 band edges of a bulk crystal in our DFT code (6 atoms): 27 s on 16 vCPUs (AMD EPYC).", "r²SCAN+rVV10 relaxation of a slab in our DFT code, 3 runs (60 to 132 atoms): 67 to 610 s each on 16 vCPUs (Intel Xeon).", "r²SCAN+rVV10 single point of a slab in our DFT code, 3 runs (60 to 132 atoms): 159 to 246 s each on 16 vCPUs (Intel Xeon)."]}